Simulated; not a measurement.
{"property": "nucleation of a metal on a surface: a small cluster, flat against heaped", "metal": "Ir", "atoms": 4, "substrate": "bare monoclinic HfO₂(-111)", "series": ["Ir clusters on bare monoclinic HfO₂(-111), by the number of atoms", "Clusters of 4 atoms on bare monoclinic HfO₂(-111), by the metal", "Clusters of 4 Ir atoms, by the substrate"], "slab": "The slab was cut from the bulk crystal, with 3 trilayers, of which the lowest is held. Its back is bare and relaxed. Its cell has 108 atoms.", "method": "Plane-wave PAW DFT, with a dipole correction, a 2×2 k-mesh and 0.03 eV of Gaussian smearing, from which the energies are extrapolated to none. r²SCAN+rVV10 (cutoff 570 eV) chose the structures. PBEsol (510 eV) and rev-vdW-DF2 (510 eV) relaxed those again wherever they give a value, with no wider search. All are on r²SCAN+rVV10's lattice. HSE06+D3(BJ) (510 eV) gives single points on r²SCAN+rVV10's structures. In the DFT code each final energy had a search for lower electronic states with collinear spins, which doesn't try every magnetic order. There is no spin–orbit, zero-point or thermal term, and no vibrations were calculated. The free atom is in each method's lowest state, which needn't be the real atom's.", "search": "The learned potentials PET-MAD-S v1.6.0 and PET-OMat-S v1.0.0 (with D3) and a third one relaxed 470 random, grown and altered starts, and any that split or came within 4.3 Å of its periodic image was dropped. r²SCAN+rVV10 at 450 eV on a 1×1 k-mesh shifted off Γ began to relax 24 of their low structures, and went on with 8, of which 3 had the full settings. A potential also chose some of the relaxations' steps, but every structure here ends on DFT's own forces (at most 0.06 eV/Å, or 0.08 in the other relaxed methods). In rev-vdW-DF2 the lone adatom is a lower one, at another site or spin than the one that is printed, from a separate search for its diffusion in the same cell. The clusters had no such search, so that is left out of the agreement on the binding's sign.", "definitions": "A cluster is heaped if an atom sits on top of others, or stands over 1.2 Å above one and clearly further from the slab, so an upright one counts. Any other is called flat, and can be tilted, puckered or even three-dimensional. Either may be a saddle. One under which a bond of the slab has parted counts apart, as reacted. Reactions, alloying and defects weren't searched for. But for their difference, the energies are of the lower of flat and heaped, and a positive binding is a gain.", "known_errors": "This method missed our own marks against measurements. In r²SCAN+rVV10, dimers' binding on metals had a median error of 47% (0.09 eV; always guessing the measured median gives 34%), too strong in 6 of 14, with the right sign in 10 of 11 changes over 0.1 eV. Lone atoms' binding, nearly all on metals, had a median error of 26% (0.53 eV; always guessing the measured median gives 15%), too strong in 21 of 26, with the right sign in 48 of 62 changes over 0.1 eV. Whether the flat cluster of six is the lower gave the observed wetting in 50 of 59 pairs, and wrongly said 'wets' in 9 and 'does not wet' in 0, while guessing that metals alone are wetted gets 50. No nitride, silica or passivated face was among these. A search of twice the effort from another seed, on 25 random pairs of this sort, ended over 0.1 eV lower for 8 of 129 structures and as much higher for 1 (by at most 1.2 eV, or 11% of that one's binding against free atoms). It found 6 forms that the first hadn't, and missed 3. With a denser mesh (and a metal one layer thicker) or a wider sheet, the binding per atom of 12 clusters of four against free atoms moved by at most 0.09 eV (2%). Heaped less flat moved by at most 0.11 eV (10% of its mean size), but for one case whose new search missed the lowest heap, by 2.0 eV.", "doubts": ["Some of these results are doubtful; see the notes after them."], "energies_eV": {"heaped less flat, for the whole cluster (positive if flat is lower)": {"r²SCAN+rVV10": -0.16, "PBEsol": -0.5, "rev-vdW-DF2": -0.15, "HSE06+D3(BJ)": -0.48}, "binding per atom, against lone adatoms": {"r²SCAN+rVV10": 1.92, "PBEsol": 2.15, "rev-vdW-DF2": 1.99, "HSE06+D3(BJ)": 1.81}, "binding of the last atom, against a lone adatom": {"r²SCAN+rVV10": 2.58, "PBEsol": 2.91, "rev-vdW-DF2": 2.63}, "energy per atom over the bulk metal": {"r²SCAN+rVV10": 2.66, "PBEsol": 2.71, "rev-vdW-DF2": 2.59}, "binding per atom, against free atoms": {"r²SCAN+rVV10": 4.92, "PBEsol": 5.66, "rev-vdW-DF2": 5.12, "HSE06+D3(BJ)": 4.54}, "binding against two clusters, of 2 and 2 atoms": {"r²SCAN+rVV10": 2.79, "PBEsol": 3.28, "rev-vdW-DF2": 3.04, "HSE06+D3(BJ)": 2.85}}, "agreement_on_the_sign": {"heaped less flat, for the whole cluster (positive if flat is lower)": "all 4 methods agree", "binding per atom, against lone adatoms": "all 3 methods agree"}, "structures_in_r²SCAN+rVV10": {"surface_cell_ang": [[11.87, 0.0], [-4.94, 11.03]], "flat": {"shape": "planar", "raised_atoms": 0, "distances_between_neighbours_ang": [2.32, 2.35, 2.36, 2.46, 3.27], "each_atom's_nearest_in_the_slab_ang": ["O 2.68, Hf 2.70", "O 2.04", "O 2.02", "O 2.30"], "heights_over_the_clean_slab's_highest_atom_but_H_ang": [1.33, 1.23, 0.93, 0.99], "largest_move_of_a_slab_atom_but_H_ang": 0.73, "bader_charge_e": -0.04, "atoms'_Hirshfeld_moments_muB": [0.3, 1.0, -0.1, 0.7], "moment_of_the_cell_muB": 2.0, "highest_filled_and_lowest_empty_level_on_the_mesh_from_the_vacuum_eV": [-4.89, -4.21], "binding_within_the_cluster_lifted_off_and_frozen_eV": 13.27, "binding_of_that_frozen_cluster_to_the_slab_eV": 6.23, "distance_to_its_periodic_image_ang": 8.6, "atoms_from_its_middle_ang": ["Ir -1.60 -0.02 0.21", "Ir -0.03 1.69 0.11", "Ir -0.02 -1.73 -0.19", "Ir 1.65 0.07 -0.13"], "nearest_slab_atoms_ang": ["O -0.57 -3.48 -1.05", "O -0.08 3.40 -0.99", "O 2.96 -1.13 -1.60", "Hf 0.81 -0.65 -2.54", "O -3.41 -1.01 -1.51", "Hf -2.23 0.61 -2.34", "O -1.17 -1.25 -2.77", "O -0.29 1.18 -2.78", "Hf 3.99 0.83 -1.98", "Hf -2.29 -2.79 -2.09", "Hf 1.08 2.71 -2.65", "O 2.19 0.89 -3.28", "O 2.89 2.75 -1.60", "O 1.39 -2.62 -3.08"]}, "heaped": {"shape": "three-dimensional", "raised_atoms": 1, "distances_between_neighbours_ang": [2.39, 2.42, 2.48, 2.63, 2.65, 2.67], "each_atom's_nearest_in_the_slab_ang": ["O 2.15, O 2.16", "O 2.12", "O 2.11, O 2.14", "Hf 4.14"], "heights_over_the_clean_slab's_highest_atom_but_H_ang": [0.51, 0.99, 0.75, 2.59], "largest_move_of_a_slab_atom_but_H_ang": 0.51, "bader_charge_e": -0.09, "atoms'_Hirshfeld_moments_muB": [0.2, 1.1, 0.6, -0.1], "moment_of_the_cell_muB": 2.0, "highest_filled_and_lowest_empty_level_on_the_mesh_from_the_vacuum_eV": [-4.68, -3.89], "binding_within_the_cluster_lifted_off_and_frozen_eV": 11.7, "binding_of_that_frozen_cluster_to_the_slab_eV": 7.97, "distance_to_its_periodic_image_ang": 9.5, "atoms_from_its_middle_ang": ["Ir -0.47 1.37 -0.70", "Ir 1.58 -0.27 -0.22", "Ir -0.85 -1.25 -0.46", "Ir -0.26 0.15 1.38"], "nearest_slab_atoms_ang": ["O -1.45 -1.07 -2.48", "O 2.70 -0.96 -1.89", "O -1.04 -3.26 -1.15", "O -0.56 3.46 -1.18", "O -0.70 1.39 -2.84", "Hf 0.57 -0.43 -2.64", "Hf -2.66 0.75 -2.35", "Hf 0.72 2.96 -2.74", "Hf -2.78 -2.70 -2.15", "Hf 3.59 1.04 -2.02", "O -3.83 -0.84 -1.69", "O -3.23 2.85 -1.76"]}}, "states_in_HSE06+D3(BJ)": {"flat": {"moment_of_the_cell_muB": 2.0, "highest_filled_and_lowest_empty_level_on_the_mesh_from_the_vacuum_eV": [-5.27, -3.79]}, "heaped": {"moment_of_the_cell_muB": 2.0, "highest_filled_and_lowest_empty_level_on_the_mesh_from_the_vacuum_eV": [-4.89, -3.38]}, "clean slab": {"band_edges_from_the_vacuum_on_a_2x2_mesh_through_Gamma_eV": [-7.52, -1.91]}, "D3's_part_of_heaped_less_flat_which_can_jump_with_coordination_eV": 0.04}, "lone_adatom": {"binding_against_the_free_atom_eV": {"r²SCAN+rVV10": 3.0, "PBEsol": 3.51, "rev-vdW-DF2": 3.12, "HSE06+D3(BJ)": 2.73}, "in_r²SCAN+rVV10": {"each_atom's_nearest_in_the_slab_ang": ["O 1.99, O 2.19"], "heights_over_the_clean_slab's_highest_atom_but_H_ang": [0.43], "largest_move_of_a_slab_atom_but_H_ang": 0.43, "bader_charge_e": -0.08, "atoms'_Hirshfeld_moments_muB": [0.7], "moment_of_the_cell_muB": 1.0, "highest_filled_and_lowest_empty_level_on_the_mesh_from_the_vacuum_eV": [-5.19, -3.68]}}, "free_atom's_unpaired_electrons": {"r²SCAN+rVV10": 3.0, "PBEsol": 3.0, "rev-vdW-DF2": 3.0, "HSE06+D3(BJ)": 3.0}, "bulk_metal_cohesive_energy_eV": {"r²SCAN+rVV10": 7.58, "PBEsol": 8.38, "rev-vdW-DF2": 7.71}, "clean_slab_in_r²SCAN+rVV10": {"band_edges_from_the_vacuum_on_a_2x2_mesh_through_Gamma_eV": [-6.84, -2.35]}, "other_runs": "Those of the lone adatom, the clean slab and the other references are in this pair's record of two atoms, and each smaller cluster's in its own.", "notes_on_the_results": {"doubts": ["With 1, 2 and 3 Ir a reacted structure lies lower in r²SCAN+rVV10, so the intact ones that the energies use are only metastable."]}, "run_times": ["relaxations with a learned potential, and not DFT, 5 runs (112 atoms): 1 to 20 s each on one shared H100.", "search for a cluster's structures on the learned potential PET-MAD-S v1.6.0 (112 atoms): 1,023 s on 8 vCPUs (AMD EPYC).", "search for a cluster's structures on the learned potential PET-OMat-S v1.0.0 (112 atoms): 524 s on 8 vCPUs (Intel Xeon).", "r²SCAN+rVV10 points of a first look at a cluster, in the DFT code, 11 runs (112 atoms): 483 to 790 s each on 8 vCPUs (AMD EPYC, Intel Xeon).", "r²SCAN+rVV10 points of a first look at a cluster (first steps chosen on PET-MAD-S v1.6.0, corrected to them), in the DFT code, 6 runs (112 atoms): 503 to 608 s each on 8 vCPUs (AMD EPYC, Intel Xeon).", "r²SCAN+rVV10 points of a first look at a cluster (first steps chosen on PET-OMat-S v1.0.0, corrected to them), in the DFT code, 7 runs (112 atoms): 391 to 615 s each on 8 vCPUs (AMD EPYC, Intel Xeon).", "r²SCAN+rVV10 points that relax a cluster, in the DFT code, 3 runs (112 atoms): 251 to 1,432 s each on 8 vCPUs (AMD EPYC, Intel Xeon).", "r²SCAN+rVV10 points that relax a cluster (first steps chosen on PET-MAD-S v1.6.0, corrected to them), in the DFT code, 2 runs (112 atoms): 572 to 670 s each on 8 vCPUs (AMD EPYC, Intel Xeon).", "r²SCAN+rVV10 points that relax a cluster (first steps chosen on PET-OMat-S v1.0.0, corrected to them), in the DFT code, 3 runs (112 atoms): 657 to 1,015 s each on 8 vCPUs (AMD EPYC, Intel Xeon).", "r²SCAN+rVV10 points that relax a cluster, with the search for lower states, in the DFT code, 2 runs (112 atoms): 2,465 to 8,355 s each on 16 vCPUs (Intel Xeon).", "r²SCAN+rVV10 points that relax a cluster, with the search for lower states (first steps chosen on PET-OMat-S v1.0.0, corrected to them), in the DFT code (112 atoms): 4,414 s on 16 vCPUs (AMD EPYC).", "PBEsol points that relax a cluster, with the search for lower states, in the DFT code (112 atoms): 1,005 s on 16 vCPUs (AMD EPYC).", "rev-vdW-DF2 points that relax a cluster, with the search for lower states, in the DFT code (112 atoms): 1,044 s on 16 vCPUs (Intel Xeon).", "HSE06+D3(BJ) single point of a cluster on its slab, with the search for lower states, in the DFT code, 2 runs (112 atoms): 291 to 386 s each on one H200.", "r²SCAN+rVV10 single points of a cluster lifted off its slab, with the search for lower states, in the DFT code, 2 runs (4 atoms): 428 to 825 s each on 8 vCPUs (Intel Xeon).", "PBEsol points that relax a cluster, with the search for lower states (first steps chosen on PET-OMat-S v1.0.0, corrected to them), in the DFT code (112 atoms): 1,829 s on 16 vCPUs (Intel Xeon).", "rev-vdW-DF2 points that relax a cluster, with the search for lower states (first steps chosen on PET-OMat-S v1.0.0, corrected to them), in the DFT code (112 atoms): 1,941 s on 16 vCPUs (AMD EPYC)."]}